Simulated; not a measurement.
{"formula": "Y3TiO5(OH)3", "space_group": "P2_1/m", "property": "Bader charges", "method": {"name": "r²SCAN, with Bader's analysis of the density", "program": "our DFT code", "known_error": "In our tests on over 100 crystals, our DFT code's and VASP's mean charges of an element differed by 0.01 e in the median, and by about 0.3 e at most, in perchlorates, where our DFT code's match a calculation with all the electrons."}, "notes": ["Sites are numbered by element in the order of the structure's list, and are given only where an element's atoms differ by 0.05 e or more.", "A Bader charge is not an oxidation state: in a salt it's usually smaller, and in an alloy it also counts how the atoms share the space.", "Our own script averages the atoms' charges, and gives any maximum of the density on a bond between two like atoms of a non-metal or metalloid to those atoms.", "The remaining notes are on the crystal's structure and ground state.", "In a wide-gap oxide of Ti, V, Nb, Ta, Mo or W, the gap in r²SCAN is typically 0 to 15% below the measured edge of absorption, by our tests."], "values": {"mean_charges_e": {"Y": 2.27, "Ti": 2.25, "O": -1.35, "H": 0.58}, "charges_of_unlike_sites_e": {"O1": -1.38, "O2": -1.26, "O3": -1.38, "O4": -1.35, "O5": -1.36}, "mean_basin_volumes_Å3": {"Y": 12.3, "Ti": 7.5, "O": 14.1, "H": 2.1}}, "structure": {"cell": {"a": 5.553, "b": 10.35, "c": 5.901, "beta": 105.2}, "sites": [["Y", "2e", 0.2245, 0.25, 0.1985], ["Y", "4f", 0.3168, 0.0398, 0.6966], ["Ti", "2e", 0.8106, 0.25, 0.5341], ["O", "2e", 0.4326, 0.25, 0.8945], ["O", "2e", 0.9306, 0.25, 0.8444], ["O", "4f", 0.0029, 0.6241, 0.5952], ["O", "4f", 0.2721, 0.0184, 0.0633], ["O", "4f", 0.4607, 0.6294, 0.5411], ["H", "2e", 0.6122, 0.25, 0.9133], ["H", "4f", 0.1582, 0.5477, 0.0869]], "relaxed_in": "r²SCAN", "starting_structure": "a guess, made by putting other elements into another crystal's structure, and relaxing or resizing it with learned potentials"}, "ground_state": {"method": "r²SCAN", "program": "our DFT code", "energy_above_hull_meV_per_atom": 0, "magnetic_order": "none"}, "run_times": {"this_property": ["Our DFT code, r²SCAN single point with Bader charges (30 atoms, 126 k-points): 25 s on 16 vCPUs (Intel Xeon)."]}}